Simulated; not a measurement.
{"material": "Ibam SiSe₂(110) on P-4m2 Si₃Ge(210) [diamond structure (310)]", "family": "junctions of semiconductors and insulators", "design": {"substrate": "Si3Ge", "film": "SiSe2", "fit": 1}, "method": "One abrupt interface between two stoichiometric slabs in vacuum, at 0 K, with the film strained to the substrate. Indices are on the axes of each space group's standard setting. Each crystal was relaxed beforehand in r²SCAN+rVV10 in VASP. The learned potential PET-MAD ranked its faces and endings, and with D3 chose the arrangement, and but for magnetic metals and some other magnets set the film's thinning and inner displacements and each slab's far face, which DFT holds as they are. r²SCAN+rVV10 in our DFT code (PAW, 480 eV, dipole correction) relaxed up to 6 Å on each side of the interface, and the same atoms of each slab alone, for up to three pairs of endings. The values are those of the pair with the highest work of separation less the cost of its two cuts, which is the potential's less what the bare slabs gain in DFT. Band edges are those of the unstrained bulk crystals in HSE06, plus any spin–orbit shift from r²SCAN in VASP, lined up by the atoms' potentials in each slab's middle, and followed to the interface along any field there.", "check_against_measurements": {"summary": "The valence offsets were compared with published measurements on 103 pairs, whatever face was measured, and the conduction offsets on 40, many of them derived from measured gaps. They were 0.91 and 0.93 eV off (root mean square). Half of the valence offsets were within 0.38 eV, but 19 missed by over 1 eV, and the worst by 3.9 eV. Sorted afterwards, those with a face that is said to be made neutral by a partly filled plane, or with a warning of a field, did no better than predicting no change, and those with a gap of over 6 eV were about 1.2 eV off. The work and the dipole are unchecked. About a fifth of the library was added after this comparison: most of its magnets, ordered alloys and semimetals, every crystal of over 24 atoms, and those with Pr, Nd or a noble gas.", "properties": {"valence offset": {"bar": "missed, with a mean error in a change of 0.92 eV, against a bar of 0.35 and 1.76 for predicting no change", "least_change_taken_as_resolved": "0.95 eV"}, "conduction offset": {"bar": "missed, with a mean error in a change of 0.70 eV, against a bar of 0.35 and 1.42 for predicting no change", "least_change_taken_as_resolved": "0.95 eV"}}}, "known_limit": "Our DFT code often warns that a k-mesh, which is shifted off Γ, lacks the crystal's symmetry. For 107 bulk crystals with that warning, the HSE06 gaps were within 0.1 eV of VASP's. Its effect on the slabs is untested.", "warnings": ["Under this face, Si₃Ge's ordered cell has planes with unlike shares of Si and Ge, where a random alloy's are alike. So its bare levels and the values belong to this ordering and ending, and needn't be the alloy's.", "Si₃Ge is a small ordered cell, which stands for a crystal whose mixed atoms are usually disordered. Its gap and band edges may differ from a random one's by a few tenths of an eV.", "Nothing tests how far the two crystals would react in time, or whether this interface could be grown. Other faces, endings or oxygen contents can give very different values."], "caution": "Some of these results are doubtful; see the notes after them.", "substrate": {"formula": "Si3Ge", "space_group": "P-4m2", "lattice_lengths_A": [3.868, 3.868, 5.496], "face": "(210)", "cells_in_the_ending": 1, "outer_planes_before_relaxing": "Si, SiGe at 0.9 Å, Si₂ at 1.7 Å, SiGe at 2.6 Å (the cut goes through a plane of Si₂, and leaves it partly filled, with Si)", "on_the_relaxed_bare_face": "each element's outermost atom lies at a depth of 0.0 Å for Ge and 0.2 Å for Si", "hse06_gap_eV": 0.82, "r2scan_rvv10_gap_without_spin_orbit_coupling_eV": 0.47, "spin_orbit_coupling_included": true, "bare_ionisation_energy_eV": 5.25, "bare_electron_affinity_eV": 4.43}, "film": {"formula": "SiSe2", "space_group": "Ibam", "lattice_lengths_A": [6.008, 9.642, 5.851], "face": "(110)", "cells_in_the_ending": 1, "outer_planes_before_relaxing": "Se, Se at 1.3 Å, Si₂ at 1.7 Å, Se at 2.2 Å", "on_the_relaxed_bare_face": "each element's outermost atom lies at a depth of 0.0 Å for Se and 1.7 Å for Si", "note": "The lattice lengths are the unstrained crystal's, and the bare levels the strained film's.", "hse06_gap_eV": 2.66, "r2scan_rvv10_gap_without_spin_orbit_coupling_eV": 2.04, "spin_orbit_coupling_included": true, "bare_ionisation_energy_eV": 6.14, "bare_electron_affinity_eV": 3.48}, "fit": "3 cells of SiSe₂(110) on 2 of Si₃Ge(210), with [1-1-3] along [1-21], in 95.1 Å² and 188 atoms; the film is strained by −1.5% and −3.2% in the plane and +1.0% along its normal", "values": {"valence_offset_eV": -1.7, "conduction_offset_eV": 0.13, "work_of_separation_J_per_m2": 0.27, "shortest_distance_across_A": 2.54, "interface_dipole_eV": -0.82, "alignment": "between types I and II, as the two conduction edges are nearly level"}, "standard_errors": {}, "definitions": {"valence_offset_eV": "The film's valence edge less the substrate's.", "conduction_offset_eV": "The film's conduction edge less the substrate's.", "work_of_separation_J_per_m2": "The energy to part the interface into two relaxed slabs, with the film still strained.", "shortest_distance_across_A": "The shortest distance between an atom of the substrate and one of the film.", "interface_dipole_eV": "How far joining raises the film's levels against the substrate's, from where a common vacuum level puts them."}, "search": ["the learned potential PET-MAD, with D3's dispersion, relaxed 32 placings, and has a work of separation of 0.33 J/m² for this one", "Si₃Ge ends, before relaxing and in one cell of its face, in Si, SiGe at 0.9 Å, Si₂ at 1.7 Å, SiGe at 2.6 Å (the cut goes through a plane of Si₂, and leaves it partly filled, with Si)", "SiSe₂ ends, before relaxing and in one cell of its face, in Se, Se at 1.3 Å, Si₂ at 1.7 Å, Se at 2.2 Å", "Si₃Ge's indices are on its ordered cell's axes, and its (210) is the (310) face of its parent diamond structure", "the far face of Si₃Ge, away from the interface, is capped with hydrogen, which the count of atoms includes"], "other_endings": [], "bonding": "shortest distance across 2.54 Å (Se–Si, the film's atom first); contacts within 1.17 times their covalent radii and 0.7 Å of both atoms' shortest: Se–Si 1.1 per nm² at 2.54 Å", "structure": {"cell_A": [[5.496, 8.649, 0.0], [-5.496, 8.649, 0.0], [0.0, 0.0, 57.6]], "symbols": "Si Ge Si Si Si Ge Si Si Si Ge Si Si Si Ge Si Si Si Ge Si Si Si Ge Si Si Si Ge Si Si Si Ge Si Si Si Ge Si Si Si Ge Si Si Si Ge Si Si Si Ge Si Si Si Ge Si Si H H H H H H Si Ge Si Si Si Ge Si Si Si Ge Si Si Si Ge Si Si Si Ge Si Si Si Ge Si Si Si Ge Si Si Si Ge Si Si Si Ge Si Si Si Ge Si Si Si Ge Si Si Si Ge Si Si Si Ge Si Si H H H H H H Se Se Si Si Se Se Se Se Si Si Se Se Se Se Si Si Se Se Se Se Si Si Se Se Se Se Si Si Se Se Se Se Si Si Se Se Se Se Si Si Se Se Se Se Si Si Se Se Se Se Si Si Se Se Se Se Si Si Se Se Se Se Si Si Se Se Se Se Si Si Se Se", "substrate_atoms": 116, "positions_from_the_learned_potential_A": [[-2.5, 13.25, 7.93], [0.11, 1.83, 8.78], [1.39, 6.06, 8.83], [2.69, 7.75, 9.75], [-1.4, 12.1, 9.66], [-0.0, 5.16, 10.54], [-4.1, 9.53, 10.55], [-2.75, 11.25, 11.4], [4.1, 6.9, 11.42], [5.49, 8.65, 12.27], [1.41, 4.33, 12.27], [2.75, 6.05, 13.15], [-1.41, 10.38, 13.13], [-0.0, 3.46, 14.0], [1.4, 7.78, 14.0], [-2.75, 9.51, 14.86], [-1.4, 13.84, 14.86], [-0.0, 6.92, 15.73], [1.4, 2.59, 15.73], [2.75, 4.32, 16.59], [-1.4, 8.65, 16.59], [0.0, 1.73, 17.46], [1.4, 6.05, 17.46], [2.75, 7.78, 18.32], [-1.4, 12.11, 18.32], [0.0, 5.19, 19.19], [-4.09, 9.51, 19.19], [-2.75, 11.24, 20.05], [4.09, 6.92, 20.05], [0.0, 0.0, 20.92], [1.4, 4.32, 20.92], [2.75, 6.05, 21.78], [-1.4, 10.38, 21.78], [-0.0, 3.46, 22.65], [1.4, 7.78, 22.65], [-2.75, 9.51, 23.51], [-1.4, 13.84, 23.51], [0.0, 6.92, 24.38], [1.4, 2.59, 24.38], [2.74, 4.32, 25.22], [-1.4, 8.67, 25.25], [0.02, 1.76, 26.15], [1.41, 6.02, 26.13], [2.77, 7.77, 26.9], [-1.47, 12.15, 26.99], [-0.02, 5.19, 27.91], [-4.1, 9.45, 27.93], [-2.72, 11.2, 28.78], [4.38, 7.18, 28.46], [-5.34, 8.58, 29.88], [0.86, 3.71, 29.61], [-0.62, 10.8, 29.93], [-1.47, 14.11, 7.29], [-3.02, 12.36, 6.86], [4.93, 9.41, 7.94], [1.05, 2.55, 7.83], [0.54, 6.64, 7.75], [3.54, 8.23, 8.63], [-2.5, 4.6, 7.93], [0.11, 10.48, 8.78], [1.39, 14.71, 8.83], [-2.81, 7.75, 9.75], [-1.4, 3.45, 9.66], [-0.0, 13.81, 10.54], [1.4, 9.53, 10.55], [2.75, 11.25, 11.4], [-1.4, 6.9, 11.42], [-0.01, 8.65, 12.27], [1.41, 12.98, 12.27], [-2.74, 6.05, 13.15], [4.08, 10.38, 13.13], [0.0, 12.11, 14.0], [-4.09, 7.78, 14.0], [2.75, 9.51, 14.86], [-1.4, 5.19, 14.86], [0.0, 15.57, 15.73], [1.4, 11.24, 15.73], [2.75, 12.97, 16.59], [4.09, 8.65, 16.59], [0.0, 10.38, 17.46], [1.4, 14.7, 17.46], [-2.75, 7.78, 18.32], [-1.4, 3.46, 18.32], [0.0, 13.84, 19.19], [1.4, 9.51, 19.19], [2.75, 11.24, 20.05], [-1.4, 6.92, 20.05], [0.0, 8.65, 20.92], [1.4, 12.97, 20.92], [-2.75, 6.05, 21.78], [4.09, 10.38, 21.78], [0.0, 12.11, 22.65], [-4.09, 7.78, 22.65], [2.75, 9.51, 23.51], [-1.4, 5.19, 23.51], [-0.0, 15.57, 24.38], [1.4, 11.24, 24.38], [2.72, 13.0, 25.19], [4.12, 8.68, 25.22], [-0.01, 10.4, 26.15], [1.39, 14.68, 26.16], [-2.74, 7.77, 26.98], [-1.46, 3.53, 26.91], [-0.0, 13.79, 27.95], [1.44, 9.44, 27.81], [2.66, 11.31, 28.59], [-1.05, 7.25, 28.51], [0.44, 8.58, 29.85], [1.04, 12.6, 29.81], [-0.92, 2.08, 29.82], [-1.47, 5.46, 7.29], [2.48, 12.36, 6.86], [-0.57, 9.41, 7.94], [1.05, 11.2, 7.83], [0.54, 15.29, 7.75], [-1.96, 8.23, 8.63], [-0.35, 7.95, 50.74], [-2.29, 10.84, 49.34], [-0.56, 6.51, 49.0], [-0.57, 9.39, 49.0], [1.16, 10.83, 48.69], [-0.77, 7.95, 47.25], [2.95, 7.94, 45.56], [0.96, 10.84, 44.28], [2.66, 12.27, 43.81], [2.64, 9.38, 43.82], [-1.15, 7.93, 43.37], [2.35, 7.95, 42.08], [0.53, 10.83, 40.41], [-1.46, 7.96, 39.13], [0.24, 9.39, 38.67], [0.22, 6.5, 38.67], [1.93, 7.93, 38.22], [-0.07, 10.83, 36.93], [-1.98, 8.18, 34.99], [1.66, 7.92, 34.05], [3.46, 9.26, 33.76], [-2.04, 3.58, 33.74], [-0.67, 10.77, 32.43], [3.1, 10.74, 31.99], [-0.35, 13.72, 50.74], [3.21, 7.96, 49.34], [-0.56, 12.28, 49.0], [-0.57, 15.16, 49.0], [-4.33, 7.95, 48.69], [-0.77, 13.72, 47.25], [-2.54, 5.06, 45.56], [-4.54, 7.96, 44.28], [-2.83, 9.39, 43.81], [-2.85, 6.5, 43.82], [-1.15, 13.7, 43.37], [-3.15, 5.06, 42.08], [-4.96, 7.94, 40.41], [-1.46, 13.73, 39.13], [0.24, 15.16, 38.67], [0.22, 12.26, 38.67], [1.93, 13.7, 38.22], [-0.07, 16.6, 36.93], [-2.07, 13.32, 34.95], [1.69, 13.6, 34.14], [-2.2, 6.43, 33.53], [-2.38, 9.24, 33.02], [-0.4, 16.41, 33.31], [-2.67, 7.53, 31.59], [-0.35, 2.19, 50.74], [-2.29, 5.07, 49.34], [4.94, 9.4, 49.0], [-0.57, 3.63, 49.0], [1.16, 5.07, 48.69], [-0.77, 2.19, 47.25], [-2.54, 10.83, 45.56], [0.96, 5.08, 44.28], [2.66, 6.51, 43.81], [-2.85, 12.26, 43.82], [-1.15, 2.16, 43.37], [-3.15, 10.83, 42.08], [0.53, 5.06, 40.41], [4.03, 10.84, 39.13], [0.24, 3.62, 38.67], [0.22, 0.73, 38.67], [-3.57, 10.81, 38.22], [-0.07, 5.06, 36.93], [3.8, 10.76, 35.43], [-4.1, 10.74, 33.0], [-2.4, 12.25, 32.98], [3.27, 6.42, 33.48], [-0.41, 5.06, 33.18], [2.89, 5.3, 31.5]], "relaxed_positions_A": [[-2.5, 13.25, 7.93], [0.11, 1.83, 8.78], [1.39, 6.06, 8.83], [2.69, 7.75, 9.75], [-1.4, 12.1, 9.66], [-0.0, 5.16, 10.54], [-4.1, 9.53, 10.55], [-2.75, 11.25, 11.4], [4.1, 6.9, 11.42], [5.49, 8.65, 12.27], [1.41, 4.33, 12.27], [2.75, 6.05, 13.15], [-1.41, 10.38, 13.13], [0.0, 3.46, 14.0], [1.4, 7.78, 14.0], [-2.75, 9.51, 14.86], [-1.4, 13.84, 14.86], [0.0, 6.92, 15.73], [1.4, 2.59, 15.73], [2.75, 4.32, 16.59], [-1.4, 8.65, 16.59], [0.0, 1.73, 17.46], [1.4, 6.05, 17.46], [2.75, 7.78, 18.32], [-1.4, 12.11, 18.32], [0.0, 5.19, 19.19], [-4.09, 9.51, 19.19], [-2.75, 11.24, 20.05], [4.09, 6.92, 20.05], [0.0, 0.0, 20.92], [1.4, 4.32, 20.92], [2.75, 6.05, 21.78], [-1.4, 10.38, 21.78], [0.0, 3.46, 22.65], [1.4, 7.78, 22.65], [-2.75, 9.51, 23.51], [-1.4, 13.84, 23.51], [0.0, 6.92, 24.38], [1.4, 2.59, 24.38], [2.73, 4.32, 25.22], [-1.37, 8.68, 25.24], [0.05, 1.77, 26.19], [1.41, 6.03, 26.12], [2.76, 7.79, 26.92], [-1.46, 12.17, 26.98], [0.01, 5.18, 27.93], [-4.01, 9.48, 27.92], [-2.74, 11.27, 28.79], [4.46, 7.24, 28.41], [-5.31, 8.63, 29.86], [0.87, 3.78, 29.69], [-0.63, 10.86, 29.91], [-1.47, 14.11, 7.29], [-3.02, 12.36, 6.86], [4.93, 9.41, 7.94], [1.05, 2.55, 7.83], [0.54, 6.64, 7.75], [3.54, 8.23, 8.63], [-2.5, 4.6, 7.93], [0.11, 10.48, 8.78], [1.39, 14.71, 8.83], [-2.81, 7.75, 9.75], [-1.4, 3.45, 9.66], [-0.0, 13.81, 10.54], [1.4, 9.53, 10.55], [2.75, 11.25, 11.4], [-1.4, 6.9, 11.42], [-0.01, 8.65, 12.27], [1.41, 12.98, 12.27], [-2.74, 6.05, 13.15], [4.08, 10.38, 13.13], [0.0, 12.11, 14.0], [-4.09, 7.78, 14.0], [2.75, 9.51, 14.86], [-1.4, 5.19, 14.86], [0.0, 15.57, 15.73], [1.4, 11.24, 15.73], [2.75, 12.97, 16.59], [4.09, 8.65, 16.59], [0.0, 10.38, 17.46], [1.4, 14.7, 17.46], [-2.75, 7.78, 18.32], [-1.4, 3.46, 18.32], [0.0, 13.84, 19.19], [1.4, 9.51, 19.19], [2.75, 11.24, 20.05], [-1.4, 6.92, 20.05], [0.0, 8.65, 20.92], [1.4, 12.97, 20.92], [-2.75, 6.05, 21.78], [4.09, 10.38, 21.78], [0.0, 12.11, 22.65], [-4.09, 7.78, 22.65], [2.75, 9.51, 23.51], [-1.4, 5.19, 23.51], [0.0, 15.57, 24.38], [1.4, 11.24, 24.38], [2.72, 12.99, 25.19], [4.15, 8.69, 25.24], [0.01, 10.42, 26.16], [1.41, 14.68, 26.14], [-2.71, 7.77, 26.97], [-1.45, 3.55, 26.93], [0.01, 13.8, 27.95], [1.47, 9.5, 27.83], [2.65, 11.38, 28.64], [-0.94, 7.31, 28.45], [0.43, 8.63, 29.87], [1.03, 12.67, 29.86], [-0.76, 2.14, 29.55], [-1.47, 5.46, 7.29], [2.48, 12.36, 6.86], [-0.57, 9.41, 7.94], [1.05, 11.2, 7.83], [0.54, 15.29, 7.75], [-1.96, 8.23, 8.63], [-0.33, 7.94, 50.81], [-2.26, 10.82, 49.41], [-0.53, 6.5, 49.06], [-0.54, 9.38, 49.06], [1.19, 10.82, 48.75], [-0.74, 7.94, 47.31], [2.98, 7.93, 45.62], [0.99, 10.82, 44.34], [2.69, 12.25, 43.88], [2.67, 9.36, 43.89], [-1.12, 7.91, 43.43], [2.38, 7.93, 42.14], [0.56, 10.81, 40.47], [-1.43, 7.94, 39.2], [0.27, 9.37, 38.73], [0.25, 6.48, 38.74], [1.96, 7.91, 38.28], [-0.04, 10.81, 37.0], [-2.04, 8.25, 35.03], [1.64, 7.9, 34.23], [3.38, 9.32, 33.85], [-2.15, 3.59, 33.83], [-0.74, 10.82, 32.45], [2.97, 10.76, 32.12], [-0.33, 13.7, 50.81], [3.24, 7.94, 49.41], [-0.53, 12.26, 49.06], [-0.54, 15.14, 49.06], [-4.3, 7.93, 48.75], [-0.74, 13.7, 47.31], [-2.51, 5.04, 45.62], [-4.51, 7.94, 44.34], [-2.8, 9.37, 43.88], [-2.82, 6.48, 43.89], [-1.12, 13.68, 43.43], [-3.12, 5.05, 42.14], [-4.93, 7.93, 40.47], [-1.43, 13.71, 39.2], [0.27, 15.14, 38.73], [0.25, 12.25, 38.74], [1.96, 13.68, 38.28], [-0.04, 16.58, 37.0], [-2.1, 13.31, 35.0], [1.63, 13.67, 34.28], [-2.23, 6.46, 33.61], [-2.43, 9.28, 33.03], [-0.45, 16.5, 33.4], [-2.69, 7.52, 31.64], [-0.33, 2.17, 50.81], [-2.26, 5.06, 49.41], [4.97, 9.38, 49.06], [-0.54, 3.61, 49.06], [1.19, 5.05, 48.75], [-0.74, 2.17, 47.31], [-2.51, 10.81, 45.62], [0.99, 5.06, 44.34], [2.69, 6.49, 43.88], [-2.82, 12.25, 43.89], [-1.12, 2.15, 43.43], [-3.12, 10.81, 42.14], [0.56, 5.04, 40.47], [4.06, 10.82, 39.2], [0.27, 3.61, 38.73], [0.25, 0.71, 38.74], [-3.54, 10.8, 38.28], [-0.04, 5.05, 37.0], [3.74, 10.79, 35.55], [-4.16, 10.76, 33.06], [-2.47, 12.29, 33.0], [3.26, 6.45, 33.57], [-0.48, 5.04, 33.31], [2.79, 5.39, 31.58]], "largest_force_eV_per_A": 0.079}, "notes_on_the_results": {"warnings": ["Si₃Ge's bare levels, and so the dipole, are those of its partly filled plane, and may be far from a real surface's. So may the line-up, where the crystals hardly bond.", "Alone, the slab of Si₃Ge has rearranged, moving an atom of Si by 1.3 Å, much as in the joined cell. Its bare levels are that slab's, and the work is measured against it."]}, "run_times": ["structure search with the learned potential PET-MAD and D3 (188 atoms): 468 s on 16 vCPUs (AMD EPYC).", "r²SCAN+rVV10 potentials and edges of a bulk crystal in our DFT code, 2 runs (4 to 6 atoms): 4 to 6 s each on 16 vCPUs (AMD EPYC).", "HSE06 band edges of a bulk crystal in our DFT code, 2 runs (4 to 6 atoms): 7 to 11 s each on 16 vCPUs (AMD EPYC).", "r²SCAN+rVV10 relaxation of a slab in our DFT code, 3 runs (72 to 188 atoms): 70 to 711 s each on 16 vCPUs (AMD EPYC, Intel Xeon).", "r²SCAN+rVV10 single point of a slab in our DFT code, 3 runs (72 to 188 atoms): 25 to 141 s each on 16 vCPUs (AMD EPYC)."]}